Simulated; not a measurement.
{"formula": "Fr2TiS3", "space_group": "Cmcm", "property": "band gap", "method": {"name": "HSE06, without phonons or spin–orbit coupling, but for the values that name the coupling", "program": "dft", "known_error": "In our tests on 150 semiconductors to which it gave 1 to 4 eV, HSE06 missed the measured gap by 0.3 eV on average, and was up to about 1 eV too narrow in ionic ones."}, "notes": ["The change that spin–orbit coupling makes to the gap is from HSE06 made self-consistent with it.", "Coordinates of k are in the reciprocal axes of the conventional cell.", "The remaining notes are on the crystal's structure and ground state.", "Nearly all the compounds of Fr from which the hull is built are copies of like elements' compounds, so a missing competing phase is likelier than usual."], "values": {"band_gap_eV": 2.28, "gap_type": "direct", "valence_top_at": "zone-boundary point k = (1, 0, 0)", "conduction_bottom_at": "zone-boundary point k = (1, 0, 0)", "least_direct_gap_eV": 2.28, "band_gap_with_spin_orbit_eV": 2.28, "least_direct_gap_with_spin_orbit_eV": 2.28}, "structure": {"cell": {"a": 12.781, "b": 9.149, "c": 6.544}, "sites": [["Fr", "8g", 0.1561, 0.1589, 0.25], ["Ti", "4c", 0, 0.5773, 0.25], ["S", "4c", 0, 0.8212, 0.25], ["S", "8e", 0.3744, 0, 0]], "relaxed_in": "r²SCAN+rVV10", "starting_structure": "a guess, made by putting other elements into another crystal's structure, with its cell estimated from like compounds, by learned potentials and a fit to DFT's volumes"}, "ground_state": {"method": "r²SCAN+rVV10", "program": "dft", "energy_above_hull_meV_per_atom": 0, "band_gap_eV": 1.57, "band_gap_with_spin_orbit_eV": 1.57, "magnetic_order": "none"}, "run_times": {"this_property": ["HSE06 single point with band energies, 2 runs (12 atoms): 16 s (3×3×3 k-mesh, bands at 1 k-point) and 29 s (36 k-points, bands at 2 k-points) on 32 vCPUs (Intel Xeon).", "HSE06+SOC single point with band energies (12 atoms, 3×3×3 k-mesh, bands at 1 k-point): 2.6 h on 16 vCPUs (Intel Xeon).", "Together these used 41 vCPU-hours."]}}